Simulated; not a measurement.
{"series": "The 180° wall on (10-10), the zigzag inversion boundary IDB*, in bulk SiC that is strained across its polar axis", "what_changes": "the biaxial strain", "about": "These values are gathered from the members' own records, and the series may have further members that aren't given here. A pair of members is compared in the methods that have both. The methods disagree on it if two put it in opposite orders, each by more than any stated margin, and it's otherwise too close to tell if one is within that margin. Signs are counted likewise. A percentage is null where the mean size is within the margin. Agreement between methods doesn't show that they're right.", "quantities": [{"quantity": "the wall's energy, in mJ/m²", "methods_and_checks": ["Plane-wave PAW DFT at 0 K in the DFT code. r²SCAN+rVV10, r²SCAN and PBEsol each have their own structures, and the LDA and HSE06 are single points on the first's, scaled to their own lattices. No directly measured wall energy was found to check these against."], "members": [{"member": "−4%", "r²SCAN+rVV10": 572.4, "r²SCAN": 552.8, "PBEsol": 574.1, "LDA": 595.5, "HSE06": 579.4}, {"member": "−2%", "r²SCAN+rVV10": 528.1, "r²SCAN": 510.2, "PBEsol": 527.0, "LDA": 546.9, "HSE06": 532.9}, {"member": "0%", "r²SCAN+rVV10": 481.1, "r²SCAN": 465.0, "PBEsol": 476.9, "LDA": 495.3, "HSE06": 484.0}, {"member": "+2%", "r²SCAN+rVV10": 435.2, "r²SCAN": 420.6, "PBEsol": 427.9, "LDA": 444.8, "HSE06": 436.4}, {"member": "+4%", "r²SCAN+rVV10": 391.2, "r²SCAN": 378.0, "PBEsol": 380.9, "LDA": 396.7, "HSE06": 390.5}], "agreement": {"margin": 2.0, "all methods": {"on_each_member's_sign": {"agree": 5, "disagree": 0}, "on_each_pair's_order": {"agree": 10, "disagree": 0}}, "r²SCAN against r²SCAN+rVV10": {"on_each_member's_sign": {"agree": 5, "disagree": 0}, "on_each_pair's_order": {"agree": 10, "disagree": 0}, "mean_difference": -16.3, "mean_absolute_difference_as_percent_of_the_mean_size": 3.4, "mean_absolute_difference_in_changes_between_members_as_percent_of_their_mean_size": 3.5}, "PBEsol against r²SCAN+rVV10": {"on_each_member's_sign": {"agree": 5, "disagree": 0}, "on_each_pair's_order": {"agree": 10, "disagree": 0}, "mean_difference": -4.24, "mean_absolute_difference_as_percent_of_the_mean_size": 1.0, "mean_absolute_difference_in_changes_between_members_as_percent_of_their_mean_size": 6.6}, "LDA against r²SCAN+rVV10": {"on_each_member's_sign": {"agree": 5, "disagree": 0}, "on_each_pair's_order": {"agree": 10, "disagree": 0}, "mean_difference": 14.2, "mean_absolute_difference_as_percent_of_the_mean_size": 3.0, "mean_absolute_difference_in_changes_between_members_as_percent_of_their_mean_size": 9.8}, "HSE06 against r²SCAN+rVV10": {"on_each_member's_sign": {"agree": 5, "disagree": 0}, "on_each_pair's_order": {"agree": 10, "disagree": 0}, "mean_difference": 3.04, "mean_absolute_difference_as_percent_of_the_mean_size": 0.7, "mean_absolute_difference_in_changes_between_members_as_percent_of_their_mean_size": 4.2}}}, {"quantity": "the barrier to one step of the whole wall, in mJ/m²", "methods_and_checks": ["Plane-wave PAW DFT at 0 K in the DFT code. r²SCAN+rVV10, r²SCAN and PBEsol each have their own structures, and the LDA and HSE06 are single points on the first's, scaled to their own lattices. These barriers are for a periodic cell, and none has been checked against a measurement. In AlN eight defects' effects on one changed by 100% of their mean size, on average, in a cell of twice the area."], "members": [{"member": "−4%", "note": "In r²SCAN+rVV10: The band didn't fully converge, and the largest force at its top is 0.02 eV/Å.", "r²SCAN+rVV10": 1248.9, "r²SCAN": 1244.8, "PBEsol": 1183.4, "LDA": 1221.4, "HSE06": 1272.9}, {"member": "−2%", "r²SCAN+rVV10": 1107.1, "r²SCAN": 1105.2, "PBEsol": 1038.8, "LDA": 1071.9, "HSE06": 1128.6}, {"member": "0%", "r²SCAN+rVV10": 998.7, "r²SCAN": 999.6, "PBEsol": 929.0, "LDA": 957.4, "HSE06": 1018.5}, {"member": "+2%", "r²SCAN+rVV10": 916.6, "r²SCAN": 919.2, "PBEsol": 844.2, "LDA": 869.2, "HSE06": 934.8}, {"member": "+4%", "r²SCAN+rVV10": 853.7, "r²SCAN": 858.1, "PBEsol": 778.7, "LDA": 801.0, "HSE06": 871.0}], "agreement": {"margin": 2.0, "all methods": {"on_each_member's_sign": {"agree": 5, "disagree": 0}, "on_each_pair's_order": {"agree": 10, "disagree": 0}}, "r²SCAN against r²SCAN+rVV10": {"on_each_member's_sign": {"agree": 5, "disagree": 0}, "on_each_pair's_order": {"agree": 10, "disagree": 0}, "mean_difference": 0.38, "mean_absolute_difference_as_percent_of_the_mean_size": 0.3, "mean_absolute_difference_in_changes_between_members_as_percent_of_their_mean_size": 2.2}, "PBEsol against r²SCAN+rVV10": {"on_each_member's_sign": {"agree": 5, "disagree": 0}, "on_each_pair's_order": {"agree": 10, "disagree": 0}, "mean_difference": -70.2, "mean_absolute_difference_as_percent_of_the_mean_size": 6.8, "mean_absolute_difference_in_changes_between_members_as_percent_of_their_mean_size": 2.4}, "LDA against r²SCAN+rVV10": {"on_each_member's_sign": {"agree": 5, "disagree": 0}, "on_each_pair's_order": {"agree": 10, "disagree": 0}, "mean_difference": -40.8, "mean_absolute_difference_as_percent_of_the_mean_size": 4.0, "mean_absolute_difference_in_changes_between_members_as_percent_of_their_mean_size": 6.4}, "HSE06 against r²SCAN+rVV10": {"on_each_member's_sign": {"agree": 5, "disagree": 0}, "on_each_pair's_order": {"agree": 10, "disagree": 0}, "mean_difference": 20.2, "mean_absolute_difference_as_percent_of_the_mean_size": 2.0, "mean_absolute_difference_in_changes_between_members_as_percent_of_their_mean_size": 1.7}}}]}